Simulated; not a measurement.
{"series": "Wet etching by water, helped by HF, with 3 further water molecules: Ge(GeH₃)–GeH₃, with H or OH on the centre", "what_changes": "the number of OH groups on the centre", "about": "These values are gathered from the members' own records, and the series may have further members that aren't given here. A pair of members is compared in the methods that have both. The methods disagree on it if two put it in opposite orders, each by more than any stated margin, and it's otherwise too close to tell if one is within that margin. Signs are counted likewise. A percentage is null where the mean size is within the margin. Agreement between methods doesn't show that they're right.", "quantities": [{"quantity": "the free-energy barrier at 25 °C, in kJ/mol, as the largest rise from the separate reactants, their complex or an intermediate", "methods_and_checks": ["Each cluster is a free molecule, whose name gives the bond that breaks after a dash, or as atoms 1 and 2 of its SMILES, and one step's rate isn't a film's etch rate. The functionals' values are def2-TZVPD single points by PySCF 2.15.1, in SMD water unless another continuum is named, on B3LYP-D4's structures, which a learned potential proposed, and with B3LYP-D4's vibrations. Any CCSD(T) is Psi4 1.11's DLPNO, with MP2's correction to the basis limit and ωB97M-V's solvation. The separate reactants are the cluster alone, and the etchant with its waters, each at 1 mol/L but for water, which is pure. Every method's barrier is along the path whose top is the lowest found by ωB97M-V, though it may start from a minimum beside that path, and every method's highest free energy is on that same path, which needn't be the lowest by the other methods. These calculations missed their check against measurements. ωB97M-V's barriers are 13 kJ/mol (17%) off on average for molecules in water, and order 49 of 53 clearly different pairs rightly, but its differences are about as far off as the measured ones are large. Against films' etch rates it's 27 kJ/mol (30%) off for Si, Ge and their compounds, and 44 (54%) too low for metals' oxides. It orders only 24 of 35 clear pairs of films rightly, and wrongly makes nitride faster than silica in dilute HF, and Ge slower than Si in H₂O₂.", "Water's own path also runs in such a bath, so a barrier above water's doesn't mean that this etchant slows the step."], "members": [{"member": "GeH₂(GeH₃)–GeH₃", "note": "Direct.", "ωB97M-V": 164.9, "PBE0-D3(BJ)": 169.7, "r²SCAN-D4": 164.6, "LC-ωPBE-D3(BJ)": 177.1, "ωB97M-V in C-PCM": 182.4}, {"member": "Ge(GeH₃)(OH)₂–GeH₃", "note": "Direct.", "ωB97M-V": 147.5, "PBE0-D3(BJ)": 139.3, "r²SCAN-D4": 129.9, "LC-ωPBE-D3(BJ)": 160.6, "ωB97M-V in C-PCM": 166.5}], "agreement": {"margin": 4.0, "all methods": {"on_each_member's_sign": {"agree": 2, "disagree": 0}, "on_each_pair's_order": {"agree": 1, "disagree": 0}}, "PBE0-D3(BJ) against ωB97M-V": {"on_each_member's_sign": {"agree": 2, "disagree": 0}, "on_each_pair's_order": {"agree": 1, "disagree": 0}, "mean_difference": -1.7, "mean_absolute_difference_as_percent_of_the_mean_size": 4.2, "mean_absolute_difference_in_changes_between_members_as_percent_of_their_mean_size": 74.7}, "r²SCAN-D4 against ωB97M-V": {"on_each_member's_sign": {"agree": 2, "disagree": 0}, "on_each_pair's_order": {"agree": 1, "disagree": 0}, "mean_difference": -8.95, "mean_absolute_difference_as_percent_of_the_mean_size": 5.7, "mean_absolute_difference_in_changes_between_members_as_percent_of_their_mean_size": 99.4}, "LC-ωPBE-D3(BJ) against ωB97M-V": {"on_each_member's_sign": {"agree": 2, "disagree": 0}, "on_each_pair's_order": {"agree": 1, "disagree": 0}, "mean_difference": 12.6, "mean_absolute_difference_as_percent_of_the_mean_size": 8.1, "mean_absolute_difference_in_changes_between_members_as_percent_of_their_mean_size": 5.2}, "ωB97M-V in C-PCM against ωB97M-V": {"on_each_member's_sign": {"agree": 2, "disagree": 0}, "on_each_pair's_order": {"agree": 1, "disagree": 0}, "mean_difference": 18.2, "mean_absolute_difference_as_percent_of_the_mean_size": 11.7, "mean_absolute_difference_in_changes_between_members_as_percent_of_their_mean_size": 8.6}}}, {"quantity": "the path's highest free energy above the separate reactants at 25 °C, in kJ/mol", "methods_and_checks": ["Each cluster is a free molecule, whose name gives the bond that breaks after a dash, or as atoms 1 and 2 of its SMILES, and one step's rate isn't a film's etch rate. The functionals' values are def2-TZVPD single points by PySCF 2.15.1, in SMD water unless another continuum is named, on B3LYP-D4's structures, which a learned potential proposed, and with B3LYP-D4's vibrations. Any CCSD(T) is Psi4 1.11's DLPNO, with MP2's correction to the basis limit and ωB97M-V's solvation. The separate reactants are the cluster alone, and the etchant with its waters, each at 1 mol/L but for water, which is pure. Every method's barrier is along the path whose top is the lowest found by ωB97M-V, though it may start from a minimum beside that path, and every method's highest free energy is on that same path, which needn't be the lowest by the other methods. These calculations missed their check against measurements. ωB97M-V's barriers are 13 kJ/mol (17%) off on average for molecules in water, and order 49 of 53 clearly different pairs rightly, but its differences are about as far off as the measured ones are large. Against films' etch rates it's 27 kJ/mol (30%) off for Si, Ge and their compounds, and 44 (54%) too low for metals' oxides. It orders only 24 of 35 clear pairs of films rightly, and wrongly makes nitride faster than silica in dilute HF, and Ge slower than Si in H₂O₂.", "Water's own path also runs in such a bath, so a barrier above water's doesn't mean that this etchant slows the step."], "members": [{"member": "GeH₂(GeH₃)–GeH₃", "ωB97M-V": 164.9, "PBE0-D3(BJ)": 169.7, "r²SCAN-D4": 164.6, "LC-ωPBE-D3(BJ)": 177.1, "ωB97M-V in C-PCM": 182.4}, {"member": "Ge(GeH₃)(OH)₂–GeH₃", "ωB97M-V": 147.5, "PBE0-D3(BJ)": 139.3, "r²SCAN-D4": 129.9, "LC-ωPBE-D3(BJ)": 160.6, "ωB97M-V in C-PCM": 166.5}], "agreement": {"margin": 4.0, "all methods": {"on_each_member's_sign": {"agree": 2, "disagree": 0}, "on_each_pair's_order": {"agree": 1, "disagree": 0}}, "PBE0-D3(BJ) against ωB97M-V": {"on_each_member's_sign": {"agree": 2, "disagree": 0}, "on_each_pair's_order": {"agree": 1, "disagree": 0}, "mean_difference": -1.7, "mean_absolute_difference_as_percent_of_the_mean_size": 4.2, "mean_absolute_difference_in_changes_between_members_as_percent_of_their_mean_size": 74.7}, "r²SCAN-D4 against ωB97M-V": {"on_each_member's_sign": {"agree": 2, "disagree": 0}, "on_each_pair's_order": {"agree": 1, "disagree": 0}, "mean_difference": -8.95, "mean_absolute_difference_as_percent_of_the_mean_size": 5.7, "mean_absolute_difference_in_changes_between_members_as_percent_of_their_mean_size": 99.4}, "LC-ωPBE-D3(BJ) against ωB97M-V": {"on_each_member's_sign": {"agree": 2, "disagree": 0}, "on_each_pair's_order": {"agree": 1, "disagree": 0}, "mean_difference": 12.6, "mean_absolute_difference_as_percent_of_the_mean_size": 8.1, "mean_absolute_difference_in_changes_between_members_as_percent_of_their_mean_size": 5.2}, "ωB97M-V in C-PCM against ωB97M-V": {"on_each_member's_sign": {"agree": 2, "disagree": 0}, "on_each_pair's_order": {"agree": 1, "disagree": 0}, "mean_difference": 18.2, "mean_absolute_difference_as_percent_of_the_mean_size": 11.7, "mean_absolute_difference_in_changes_between_members_as_percent_of_their_mean_size": 8.6}}}]}